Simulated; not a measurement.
{"property": "local vibrational modes of a defect", "host": "β-Si₃N₄", "formula": "Si3N4", "defect": "C on a site of Si paired with Ge on a site of Si", "symbol": "C_Si–Ge_Si", "charge": "0", "space_group_of_the_host": "P6_3/m", "series": ["Local modes of C on a site of Si paired with another defect, in β-Si₃N₄", "Local modes of C_Si–Ge_Si in β-Si₃N₄, by charge", "Local modes of C_Si–Ge_Si(0) across hosts"], "method": "Every value is calculated by DFT, and not measured, in the plane-wave PAW program VASP 6.6.1, and is in the meta-GGA r²SCAN unless it's under another method's name. The cell has 84 sites, on the lattice of r²SCAN in our DFT code, with one mean-value k-point, a cutoff of 500 eV and the PAW files C_GW_new, Ge_d, N_GW_new and Si. Each run began with a rough one in PBEsol. The form and spin that it starts from were the lowest at this charge in HSE06, in a search of many sites, shapes and spins in our DFT code, on an earlier build, in which this charge is stable for some Fermi levels. That leaves out states whose carrier spreads into the host's bands. Such a search misses a lower form in about 4% of cases. r²SCAN relaxed that start, and moved the light atom (C#1) by ±0.02 Å along three axes. The other force constants began as the perfect supercell's in r²SCAN, with guessed springs for new bonds. Those that a local mode needs were then calculated, by further moves along it, until at least 95% of it lay along calculated moves. That analysis is by our own code. To compare methods, the screened hybrid HSE06 and the GGAs PBEsol and RPBE were each set to relax the defect in that cell, and to move it there along the highest of those modes, up to three (only the highest of a degenerate set), allowing for a small change in their shape. All keep that one lattice. Each method's own would change its values. There is no dispersion term, spin–orbit coupling, temperature or zero-point expansion of the lattice.", "lab_check": "For modes of heavier atoms, r²SCAN passed a check against 45 measured lines in semiconductors, with none in an oxide. It found no mode for one. Its harmonic values of the rest were 2.0% off on average and 9% at worst, and its changes between defects in one host were 8% off, with the right sign in 269 of the 270 that were over 3%. HSE06 was about 2% off, and PBEsol and RPBE 3 to 4% too low. Over both H and heavier atoms, 45 isotope shifts were 4.6% off. Most of the measured lines were read in abstracts, reviews and tables, and no mode in a gap of the host's bands was among them.", "known_error": "In 95 defects in oxides, nitrides and other crystals with wide gaps, a cell of about twice this size changed local modes by 0.5% on average and 2.6% at most, but for one that relaxed otherwise. A 2×2×2 k-mesh changed those of about 120 defects by 0.2% on average and 3% at most. Harder PAW files at 950 eV changed 115 defects' modes by 0.5% on average and 7% at most. Moving every atom changed three defects' by at most 0.2%. A mode near a band's edge can count as local in one cell and not in another, and one can be missed if it's weakly localised, above all in a gap, or if it lies mostly on a displaced neighbour. Under 1,000 cm⁻¹ HSE06's values, which come from its forces, are now and then rough. ", "definitions": "A local mode here lies outside the perfect crystal's phonon bands (over 1% above their top, or in a gap and 2.5% clear of them), and has at least 30% of its kinetic energy on the light atoms and their neighbours. The defect's other atoms may have modes of their own, which are given apart, and only where they were calculated and lie over 2% above the bands. The point group is that of the atoms within about 3 Å of the defect, to 0.05 Å. Modes that it makes degenerate are given as one, at their mean, since the cell's shape and its k-points can split them, and can lower the point group too. Wavenumbers are harmonic unless they're called anharmonic, and are for each element's commonest isotope. Whether a mode shows in infrared absorption or Raman scattering isn't calculated. A light atom's force constants and own wavenumbers are with every other atom held, along its three principal axes, and aren't lines of a spectrum. Its quartiles are those of the wavenumbers among which its kinetic energy along that axis is shared once all atoms move. Inside the host's bands these are rough, since they rest mostly on the perfect crystal's force constants, and are no sharp lines. A small v is a vacancy.", "notes": ["HSE06 has no value for a mode that may mix strongly with others in that method, or that it found unstable.", "PBEsol has no value for a mode that may mix strongly with others in that method, or that it found unstable.", "RPBE has no value for a mode that may mix strongly with others in that method, or that it found unstable."], "structure_in_r²SCAN": {"shape": "One C lies on a 4-fold site of Si, with 4 N at 1.50 to 1.56 Å. One Ge lies on a 4-fold site of Si, with 4 N at 1.82 to 1.85 Å. Those two atoms are 2.90 Å apart.", "point_group": "Cs", "atoms_Å": {"C#1": "0.000 0.000 0.000", "N#2": "1.246 -0.840 0.002", "N#3": "-0.040 0.845 1.282", "N#4": "-0.036 0.844 -1.284", "N#5": "-1.227 -0.960 -0.003", "Ge#6": "1.101 -2.679 -0.007", "Si#7": "2.921 -0.309 0.006", "N#8": "-0.004 0.935 4.308", "N#9": "0.022 0.942 -4.301"}, "largest_force_left_eV/Å": 0.004}, "electrons_in_r²SCAN": {"net_spin_μB": 0, "least_gap_within_one_spin_at_the_k_point_eV": 4.74, "energies_of_other_net_spins_above_it_unrelaxed_eV": {"2 μB": 4.73}}, "top_of_the_host's_phonon_bands_in_r²SCAN": "1121 cm⁻¹, from the force constants of a perfect cell of 168 sites. Those lack the long-range field of the longest longitudinal optical waves, which may lie higher, or in a gap. Without that field a gap among the optical bands can also close, and a mode in it then isn't listed.", "local_modes": [{"r²SCAN_wavenumber_cm⁻¹": 813, "degeneracy": 1, "lies": "in the gap between the host's phonon bands, from 735 to 854 cm⁻¹", "motion": "It's mostly a motion of other atoms, with under a tenth of its kinetic energy on C#1.", "shares_of_its_kinetic_energy": {"N#5": 0.3, "N#4": 0.14, "N#3": 0.14, "N#9": 0.07, "N#8": 0.06, "C#1": 0.03}, "moves_for_a_longest_of_1": {"C#1": "0.04 0.00 0.31", "N#2": "-0.01 0.01 0.05", "N#3": "0.13 -0.63 0.23", "N#4": "-0.13 0.64 0.20", "N#5": "-0.06 -0.03 -1.00", "N#8": "0.01 0.04 -0.46", "N#9": "0.00 -0.03 -0.49"}, "changes_of_bonds_with_those_moves": {"C#1–N#3": -0.41, "C#1–N#4": 0.45, "C#1–N#5": 0.1}, "isotopes_in_r²SCAN": [{"change": "¹³C in place of ¹²C at C#1", "wavenumber_cm⁻¹": 812, "shift_cm⁻¹": -0.7}, {"change": "¹⁵N in place of ¹⁴N at N#5", "wavenumber_cm⁻¹": 805, "shift_cm⁻¹": -8.2}], "by_method_cm⁻¹": {"r²SCAN": 813, "HSE06": 823, "PBEsol": 810, "RPBE": 815}, "methods'_range_as_%_of_their_mean": 1.6}, {"r²SCAN_wavenumber_cm⁻¹": 791, "degeneracy": 1, "lies": "in the gap between the host's phonon bands, from 735 to 854 cm⁻¹", "shares_of_its_kinetic_energy": {"C#1": 0.3, "N#5": 0.18, "N#2": 0.15, "N#3": 0.05, "N#4": 0.04}, "moves_for_a_longest_of_1": {"C#1": "-0.96 0.27 0.00", "N#2": "0.53 -0.39 0.00", "N#3": "0.12 -0.01 -0.36", "N#4": "0.11 0.03 0.34", "N#5": "0.64 0.31 0.00", "Si#7": "-0.08 0.10 0.00", "N#8": "0.01 0.01 -0.18", "N#9": "-0.02 0.06 0.00"}, "changes_of_bonds_with_those_moves": {"C#1–N#2": 1.6, "C#1–N#3": -0.48, "C#1–N#4": -0.43, "C#1–N#5": -1.29}, "direction_of_C#1's_move": "90° from the c axis", "isotopes_in_r²SCAN": [{"change": "¹³C in place of ¹²C at C#1", "wavenumber_cm⁻¹": 785, "shift_cm⁻¹": -6.8}], "by_method_cm⁻¹": {"r²SCAN": 791, "HSE06": 829, "PBEsol": 813, "RPBE": 805}, "methods'_range_as_%_of_their_mean": 4.7}, {"r²SCAN_wavenumber_cm⁻¹": 770, "degeneracy": 1, "lies": "in the gap between the host's phonon bands, from 735 to 854 cm⁻¹, but so near them that the longest longitudinal optical waves, which the cell lacks, may reach it", "shares_of_its_kinetic_energy": {"C#1": 0.28, "N#3": 0.17, "N#4": 0.15, "N#5": 0.1, "N#2": 0.04, "Si#7": 0.03}, "moves_for_a_longest_of_1": {"C#1": "0.46 -0.04 0.89", "N#2": "0.34 -0.07 -0.10", "N#3": "-0.22 -0.37 -0.59", "N#4": "-0.11 0.19 -0.63", "N#5": "0.09 0.23 0.50", "Si#7": "-0.21 -0.02 -0.04", "N#8": "-0.01 0.04 -0.20", "N#9": "-0.01 -0.06 -0.17"}, "changes_of_bonds_with_those_moves": {"C#1–N#3": -1.39, "C#1–N#4": 1.41, "C#1–N#5": 0.12}, "direction_of_C#1's_move": "27° from the c axis", "isotopes_in_r²SCAN": [{"change": "¹³C in place of ¹²C at C#1", "wavenumber_cm⁻¹": 761, "shift_cm⁻¹": -9.1}]}, {"r²SCAN_wavenumber_cm⁻¹": 767, "degeneracy": 1, "lies": "in the gap between the host's phonon bands, from 735 to 854 cm⁻¹, but so near them that the longest longitudinal optical waves, which the cell lacks, may reach it", "shares_of_its_kinetic_energy": {"C#1": 0.24, "N#2": 0.13, "N#5": 0.12, "N#4": 0.1, "Si#7": 0.09, "N#3": 0.07}, "moves_for_a_longest_of_1": {"C#1": "0.83 -0.11 -0.55", "N#2": "0.67 -0.17 0.07", "N#3": "-0.28 0.00 0.40", "N#4": "-0.35 -0.34 0.31", "N#5": "0.25 0.50 -0.29", "Si#7": "-0.38 -0.05 0.02", "N#8": "-0.03 -0.04 0.06", "N#9": "-0.05 0.05 0.11"}, "changes_of_bonds_with_those_moves": {"C#1–N#2": -0.1, "C#1–N#3": 0.89, "C#1–N#4": -0.82}, "direction_of_C#1's_move": "57° from the c axis", "isotopes_in_r²SCAN": [{"change": "¹³C in place of ¹²C at C#1", "wavenumber_cm⁻¹": 759, "shift_cm⁻¹": -8.6}]}], "light_atoms_in_r²SCAN": [{"atom": "C#1", "neighbours_Å": {"N#2": 1.502, "N#3": 1.536, "N#4": 1.537, "N#5": 1.558}, "principal_axes": [{"axis": "-0.02 0.08 1.00", "force_constant_eV/Å²": 27.6, "own_wavenumber_cm⁻¹": 791, "quartiles_cm⁻¹": [720, 770, 930]}, {"axis": "-0.37 0.93 -0.08", "force_constant_eV/Å²": 27.0, "own_wavenumber_cm⁻¹": 783, "quartiles_cm⁻¹": [680, 700, 930]}, {"axis": "0.93 0.37 -0.01", "force_constant_eV/Å²": 23.9, "own_wavenumber_cm⁻¹": 735, "quartiles_cm⁻¹": [670, 770, 790]}]}], "bonds_by_method_Å": {"mean from C#1 to N#2, N#3, N#4 and N#5": {"r²SCAN": 1.533, "HSE06": 1.526, "PBEsol": 1.522, "RPBE": 1.528}}, "host_crystal": {"primitive_cell_Å": ["0.0000 0.0000 -2.9061", "3.8027 -6.5865 0.0000", "-7.6055 0.0000 0.0000"], "supercell_matrices": {"84 sites": [[2, 1, 0], [2, -1, -1], [-2, 0, -1]]}}, "run_times": ["r²SCAN relaxation, force constants and local modes, in VASP, in the small cell (84 atoms): 2,898 s on 16 vCPUs (AMD EPYC).", "HSE06 relaxation and displacements, in VASP, in the small cell (84 atoms): 1,908 s on 16 vCPUs (AMD EPYC).", "PBEsol relaxation and displacements, in VASP, in the small cell (84 atoms): 373 s on 16 vCPUs (AMD EPYC).", "RPBE relaxation and displacements, in VASP, in the small cell (84 atoms): 256 s on 16 vCPUs (AMD EPYC).", "r²SCAN single point at another spin, in VASP, in the small cell (84 atoms): 101 s on 16 vCPUs (AMD EPYC)."]}